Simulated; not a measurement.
{"material": "P6₃/mmc Co(10-11) on I4/mmm Ca₄Bi₂O(001)", "family": "metals on semiconductors and insulators", "design": {"substrate": "Ca4Bi2O", "film": "Co", "fit": 1}, "method": "One abrupt interface between two stoichiometric slabs in vacuum, at 0 K, with the film strained to the substrate. Indices are on the axes of each space group's standard setting. Each crystal was relaxed beforehand in r²SCAN+rVV10 in VASP. The learned potential PET-MAD ranked its faces and endings, and with D3 chose the arrangement, and but for magnetic metals and some other magnets set the film's thinning and inner displacements and each slab's far face, which DFT holds as they are. r²SCAN+rVV10 in our DFT code (PAW, 480 eV, dipole correction) relaxed up to 6 Å on each side of the interface, and the same atoms of each slab alone, for up to three pairs of endings. The values are those of the pair with the highest work of separation less the cost of its two cuts, which is the potential's less what the bare slabs gain in DFT. Band edges are those of the unstrained bulk crystals in HSE06, plus any spin–orbit shift from r²SCAN in VASP, lined up by the atoms' potentials in each slab's middle, and followed to the interface along any field there.", "check_against_measurements": {"summary": "The barriers were compared with published measurements on 249 pairs, whatever face was measured and with a pair's two barriers related by its measured gap, and were 0.45 eV off for electrons and 0.53 for holes (root mean square), with the largest misses on wide gaps. Their differences between two substrates under one metal beat predicting none, though for electrons only narrowly without the gaps of over 5 eV, but those between two metals on one substrate didn't: they were 0.44 eV off against 0.38, though 70% of those measured at 0.2 eV or more had the right sign. The works were compared with those of 62 pairs, mostly from liquid drops on ceramics or glass and then raised by 28% (the median by which the solid metals' calculated surface energies exceed their liquids' measured surface tensions), and were 0.76 J/m² too high on average, most of all on nitrides, SiC and diamond, and their differences were worse than predicting none (1.04 against 0.54 J/m²). The dipole is unchecked. Where two metals' barriers were calculated to differ by 0.65 eV or more, the measured difference was typically a third of that, so a ranking of metals is the calculation's, and may not hold in real contacts. The 25 electron barriers that were calculated at 0.6 eV or less, with 1.5 eV or more for holes, were 0.5 eV too low on average. About a fifth of the library was added after this comparison: most of its magnets, ordered alloys and semimetals, every crystal of over 24 atoms, and those with Pr, Nd or a noble gas. Eleven electron barriers with those metals, seven of them Cr's, were then 0.77 eV off, or 0.43 without Cr on BN, which was 2.2 eV too low. Three more were stopped unfinished.", "properties": {"electron barrier": {"bar": "missed, with an error in a change of substrate of 0.63 eV, against a bar of 0.40 and 1.31 for predicting no change", "least_change_taken_as_resolved": "0.65 eV"}, "hole barrier": {"bar": "missed, with an error in a change of substrate of 0.80 eV, against a bar of 0.40 and 1.71 for predicting no change", "least_change_taken_as_resolved": "0.8 eV"}}, "failed": {"a barrier's change between two metals on one substrate": "an error of 0.44 eV, against a bar of 0.40 and 0.38 for predicting no change", "work of separation": "an error in a change of 1.04 J/m², against a bar of 0.45 and 0.54 for predicting no change"}}, "known_limit": "Against measurements of liquid metals on crystals with a gap, this method's works of separation did worse than predicting no change. They are those of ideal, clean faces, and can be many times the measured ones, above all on diamond, SiC and nitrides. Our DFT code often warns that a k-mesh, which is shifted off Γ, lacks the crystal's symmetry. For 107 bulk crystals with that warning, the HSE06 gaps were within 0.1 eV of VASP's. Its effect on the slabs is untested.", "warnings": ["Nothing tests how far the two crystals would react in time, or whether this interface could be grown. Other faces, endings or oxygen contents can give very different values."], "substrate": {"formula": "Ca4Bi2O", "space_group": "I4/mmm", "lattice_lengths_A": [4.722, 4.722, 16.466], "face": "(001)", "cells_in_the_ending": 1, "outer_planes_before_relaxing": "Ca, Bi at 0.4 Å, Ca₂O at 2.7 Å", "on_the_relaxed_bare_face": "each element's outermost atom lies at a depth of 0.0 Å for Ca, 0.2 Å for Bi and 2.5 Å for O", "hse06_gap_eV": 0.92, "r2scan_rvv10_gap_without_spin_orbit_coupling_eV": 1.15, "spin_orbit_coupling_included": true, "bare_ionisation_energy_eV": 3.53, "bare_electron_affinity_eV": 2.61}, "film": {"formula": "Co", "space_group": "P6_3/mmc", "lattice_lengths_A": [2.466, 2.466, 4.003], "face": "(10-11)", "cells_in_the_ending": 1, "outer_planes_before_relaxing": "Co, Co at 0.3 Å, Co at 1.9 Å, Co at 2.2 Å", "note": "The lattice lengths are the unstrained crystal's, and the bare levels the strained film's.", "bare_work_function_eV": 4.8}, "fit": "4 cells of Co(10-11) on 2 of Ca₄Bi₂O(001), with [1-210] along [010], in 44.6 Å² and 98 atoms; the film is strained by +4.1% and −4.3% in the plane and +0.1% along its normal", "values": {"electron_barrier_eV": 0.4, "hole_barrier_eV": 0.52, "work_of_separation_J_per_m2": 1.66, "shortest_distance_across_A": 2.77, "interface_dipole_eV": 1.8}, "standard_errors": {}, "definitions": {"electron_barrier_eV": "The substrate's conduction edge less the Fermi level.", "hole_barrier_eV": "The Fermi level less the substrate's valence edge.", "work_of_separation_J_per_m2": "The energy to part the interface into two relaxed slabs, with the film still strained.", "shortest_distance_across_A": "The shortest distance between an atom of the substrate and one of the film.", "interface_dipole_eV": "How far joining raises the film's levels against the substrate's, from where a common vacuum level puts them."}, "search": ["the learned potential PET-MAD, with D3's dispersion, relaxed 32 placings, and has a work of separation of 2.14 J/m² for this one", "Ca₄Bi₂O ends, before relaxing and in one cell of its face, in Ca, Bi at 0.4 Å, Ca₂O at 2.7 Å", "Co ends, before relaxing and in one cell of its face, in Co, Co at 0.3 Å, Co at 1.9 Å, Co at 2.2 Å", "the potential has no spin, and was given Ni in place of Co", "in the search, ferromagnetic Co kept its bulk's structure throughout"], "other_endings": [], "bonding": "shortest distance across 2.77 Å (Co–Ca, the film's atom first); contacts within 1.17 times their covalent radii and 0.7 Å of both atoms' shortest: Co–Ca 17.9 per nm² at 2.77–3.20 Å, Co–Bi 13.5 per nm² at 2.82–3.15 Å", "structure": {"cell_A": [[4.722, 0.0, 0.0], [0.0, 9.444, 0.0], [0.0, 0.0, 50.4]], "symbols": "Ca Bi Ca Ca O Bi Ca Ca Bi Ca Ca O Bi Ca Ca Bi Ca Ca O Bi Ca Ca Bi Ca Ca O Bi Ca Ca Bi Ca Ca O Bi Ca Ca Bi Ca Ca O Bi Ca Co Co Co Co Co Co Co Co Co Co Co Co Co Co Co Co Co Co Co Co Co Co Co Co Co Co Co Co Co Co Co Co Co Co Co Co Co Co Co Co Co Co Co Co Co Co Co Co Co Co Co Co Co Co Co Co", "substrate_atoms": 42, "positions_from_the_learned_potential_A": [[4.72, 0.0, 7.55], [2.36, 2.36, 7.69], [2.36, 9.44, 10.07], [4.72, 2.36, 10.07], [4.72, 9.44, 10.01], [2.36, 2.36, 12.39], [0.0, 0.0, 12.76], [2.36, 2.36, 15.62], [0.0, 0.0, 15.99], [0.0, 2.36, 18.31], [2.36, 0.0, 18.31], [2.36, 2.36, 18.31], [0.0, 0.0, 20.63], [2.36, 2.36, 21.0], [0.0, 0.0, 23.86], [2.36, 2.36, 24.23], [2.37, 9.44, 26.48], [0.01, 2.36, 26.48], [0.01, 9.44, 26.42], [2.42, 2.41, 28.83], [4.68, 4.74, 29.13], [4.72, 4.72, 7.55], [2.36, 7.08, 7.69], [2.36, 4.72, 10.07], [4.72, 7.08, 10.07], [4.72, 4.72, 10.01], [2.36, 7.08, 12.39], [0.0, 4.72, 12.76], [2.36, 7.08, 15.62], [0.0, 4.72, 15.99], [0.0, 7.08, 18.31], [2.36, 4.72, 18.31], [2.36, 7.08, 18.31], [0.0, 4.72, 20.63], [2.36, 7.08, 21.0], [0.0, 4.72, 23.86], [2.36, 7.08, 24.23], [2.35, 4.73, 26.48], [4.72, 7.08, 26.48], [4.72, 4.72, 26.42], [2.3, 7.11, 28.85], [0.06, 0.01, 29.11], [3.03, 7.07, 42.85], [4.22, 4.88, 42.54], [3.03, 3.39, 40.97], [3.03, 5.93, 40.65], [4.22, 4.44, 39.08], [4.22, 6.98, 38.76], [3.03, 5.49, 37.19], [3.03, 8.02, 36.88], [4.22, 6.53, 35.31], [3.03, 4.35, 34.99], [3.03, 7.58, 33.42], [4.22, 5.39, 33.11], [3.03, 3.9, 31.53], [3.03, 6.44, 31.22], [4.22, 2.35, 42.85], [0.67, 0.16, 42.54], [4.22, 8.12, 40.97], [4.22, 1.21, 40.65], [0.67, 9.16, 39.08], [0.67, 2.25, 38.76], [4.22, 0.77, 37.19], [4.22, 3.3, 36.88], [0.67, 1.81, 35.31], [4.22, 9.07, 34.99], [4.22, 2.86, 33.42], [0.67, 0.67, 33.11], [4.22, 8.63, 31.53], [4.22, 1.72, 31.22], [0.67, 7.07, 42.85], [1.85, 4.88, 42.54], [0.67, 3.39, 40.97], [0.67, 5.93, 40.65], [1.85, 4.44, 39.08], [1.85, 6.98, 38.76], [0.67, 5.49, 37.19], [0.67, 8.02, 36.88], [1.85, 6.53, 35.31], [0.67, 4.35, 34.99], [0.67, 7.58, 33.42], [1.85, 5.39, 33.11], [0.67, 3.9, 31.53], [0.67, 6.44, 31.22], [1.85, 2.35, 42.85], [3.03, 0.16, 42.54], [1.85, 8.12, 40.97], [1.85, 1.21, 40.65], [3.03, 9.16, 39.08], [3.03, 2.25, 38.76], [1.85, 0.77, 37.19], [1.85, 3.3, 36.88], [3.03, 1.81, 35.31], [1.85, 9.07, 34.99], [1.85, 2.86, 33.42], [3.03, 0.67, 33.11], [1.85, 8.63, 31.53], [1.85, 1.72, 31.22]], "relaxed_positions_A": [[4.72, 0.0, 7.55], [2.36, 2.36, 7.69], [2.36, 9.44, 10.07], [4.72, 2.36, 10.07], [4.72, 9.44, 10.01], [2.36, 2.36, 12.39], [0.0, 0.0, 12.76], [2.36, 2.36, 15.62], [0.0, 0.0, 15.99], [0.0, 2.36, 18.31], [2.36, 0.0, 18.31], [2.36, 2.36, 18.31], [0.0, 0.0, 20.63], [2.36, 2.36, 21.0], [0.0, 0.0, 23.86], [2.36, 2.36, 24.23], [2.37, 9.45, 26.47], [0.01, 2.37, 26.47], [0.01, 9.46, 26.4], [2.39, 2.41, 28.81], [4.75, 4.74, 29.08], [4.72, 4.72, 7.55], [2.36, 7.08, 7.69], [2.36, 4.72, 10.07], [4.72, 7.08, 10.07], [4.72, 4.72, 10.01], [2.36, 7.08, 12.39], [0.0, 4.72, 12.76], [2.36, 7.08, 15.62], [0.0, 4.72, 15.99], [0.0, 7.08, 18.31], [2.36, 4.72, 18.31], [2.36, 7.08, 18.31], [0.0, 4.72, 20.63], [2.36, 7.08, 21.0], [0.0, 4.72, 23.86], [2.36, 7.08, 24.23], [2.36, 4.73, 26.47], [4.72, 7.09, 26.47], [4.72, 4.73, 26.4], [2.36, 7.12, 28.8], [0.01, 0.01, 29.09], [3.03, 6.97, 42.97], [4.21, 4.78, 42.65], [3.03, 3.29, 41.08], [3.03, 5.83, 40.77], [4.21, 4.34, 39.2], [4.21, 6.87, 38.88], [3.03, 5.38, 37.31], [3.03, 7.92, 36.99], [4.21, 6.49, 35.4], [3.05, 4.24, 35.13], [3.0, 7.58, 33.47], [4.25, 5.37, 33.27], [2.86, 4.01, 31.48], [3.48, 6.47, 31.35], [4.21, 2.24, 42.97], [0.67, 0.06, 42.65], [4.21, 8.01, 41.08], [4.21, 1.1, 40.77], [0.67, 9.06, 39.2], [0.67, 2.15, 38.88], [4.21, 0.66, 37.31], [4.21, 3.2, 36.99], [0.68, 1.77, 35.4], [4.18, 8.96, 35.12], [4.21, 2.85, 33.49], [0.62, 0.66, 33.28], [4.34, 8.72, 31.73], [3.75, 1.75, 31.37], [0.67, 6.97, 42.97], [1.85, 4.78, 42.65], [0.67, 3.29, 41.08], [0.67, 5.83, 40.77], [1.85, 4.34, 39.2], [1.85, 6.87, 38.88], [0.67, 5.38, 37.31], [0.67, 7.92, 36.99], [1.85, 6.49, 35.4], [0.7, 4.24, 35.12], [0.67, 7.56, 33.49], [1.91, 5.32, 33.26], [0.54, 3.99, 31.72], [1.1, 6.46, 31.36], [1.85, 2.24, 42.97], [3.03, 0.06, 42.65], [1.85, 8.01, 41.08], [1.85, 1.1, 40.77], [3.03, 9.06, 39.2], [3.03, 2.15, 38.88], [1.85, 0.66, 37.31], [1.85, 3.2, 36.99], [3.03, 1.76, 35.39], [1.83, 8.96, 35.13], [1.88, 2.86, 33.46], [2.95, 0.59, 33.26], [2.01, 8.73, 31.48], [1.37, 1.73, 31.35]], "largest_force_eV_per_A": 0.07}, "run_times": ["structure search with the learned potential PET-MAD and D3 (98 atoms): 129 s on 16 vCPUs (AMD EPYC).", "r²SCAN+rVV10 potentials and edges of a bulk crystal in our DFT code (7 atoms): 9 s on 16 vCPUs (Intel Xeon).", "HSE06 band edges of a bulk crystal in our DFT code (7 atoms): 7 s on 16 vCPUs (AMD EPYC).", "r²SCAN+rVV10 relaxation of a slab in our DFT code, 3 runs (42 to 98 atoms): 81 to 2,748 s each on 16 vCPUs (Intel Xeon).", "r²SCAN+rVV10 single point of a slab in our DFT code (98 atoms): 564 s on 60 vCPUs (Intel Xeon).", "r²SCAN+rVV10 single point of a slab in our DFT code, 2 runs (42 to 56 atoms): 38 to 299 s each on 16 vCPUs (AMD EPYC)."]}